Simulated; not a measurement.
{"formula": "Ba3Tc2O9", "space_group": "R-3m", "property": "magnetic ground state among collinear orders", "method": {"name": "r²SCAN", "program": "dft", "known_error": "On oxides and halides that come out as metals without a U in our tests, it told rightly whether a magnet has a net moment or is an antiferromagnet in 25 of 44, and gave moments to 32 of 38 that have no magnetic order. Its competing phases and elements may have used any of our builds. Put on one zero, their energies agreed within 0.13 meV per atom in nine of ten, but about one magnetic run in fifty ended in another state."}, "notes": ["The moments are spins alone, and a site's is that within a sphere whose radius is about 0.4 of its atom's shortest bond. That holds only a third to three quarters of a 4d or 5d ion's spin.", "A label such as O2 counts that element's sites, in the structure's order.", "The polarisation is averaged over about 0.1 eV.", "Without a U, r²SCAN can turn an insulating oxide or halide with moments into a metal.", "r²SCAN can give a metal moments that are too large, or that the real one lacks, and can choose the wrong order."], "caution": "Some of these results are doubtful; see the notes after them.", "structure": {"cell": {"a": 5.701, "c": 20.692}, "sites": [["Ba", "3a", 0, 0, 0], ["Ba", "6c", 0, 0, 0.2145], ["Tc", "6c", 0, 0, 0.3933], ["O", "9e", 0.5, 0, 0], ["O", "18h", 0.1577, 0.8423, 0.5619]], "relaxed_in": "r²SCAN", "starting_structure": "a guess, made by putting other elements into another crystal's structure, and relaxing or resizing it with learned potentials"}, "values": {"magnetic_order": "ferromagnetic", "kind_of_order_is_decided_in_this_method": true, "net_moment_μB_per_formula_unit": 2.0, "magnetisation_T": 0.12, "site_moments_μB": {"Tc": 0.48, "O2": 0.05}, "spin_polarisation_at_fermi_level_percent": 100, "whole_band_gap_of_the_insulating_spin_eV": 1.99, "list_of_orders": [{"order": "parallel spins", "energy_meV_per_magnetic_atom": 0}, {"order": "spins opposed in none of the Tc–Tc pairs at 4.12 Å and all at 4.42 Å", "energy_meV_per_magnetic_atom": 9.0}, {"order": "spins opposed in 1/6 of the Tc–Tc pairs at 4.12 Å and half at 4.42 Å", "energy_meV_per_magnetic_atom": 10.3}, {"order": "spins opposed in 1/3 of the Tc–Tc pairs at 4.12 Å and none at 4.42 Å", "energy_meV_per_magnetic_atom": 22}, {"order": "spins opposed in all of the Tc–Tc pairs at 4.12 Å and none at 4.42 Å (0.4 μB on Tc)", "energy_meV_per_magnetic_atom": 38}]}, "ground_state": {"method": "r²SCAN", "program": "dft", "energy_above_hull_meV_per_atom": 0}, "notes_on_the_results": {"notes": ["By their coarse meshes of k-points, the list's energies can be several meV off.", "The pairs that O bridges at over 140° are Tc–O–Tc at 4.12 Å (180°).", "This is the lowest state found from 14 collinear starts. The list's distances and energies, per Tc, are from rougher runs with fewer k-points, on the structure relaxed from parallel spins. With the full k-points, and relaxed only where that promised a gain, the best other state of short period lies 9.9 meV per Tc higher. An order that turns over less often, as with two layers up and two down, or unevenly, as with one spin in four, lies closer to parallel spins, at +9.3 meV per Tc with the full k-points, but isn't counted as the best other state. The list leaves out further states, from +33 up.", "The Tc ions lie on a symmetry axis and, by a rough count from the net moment, may have their d level partly filled. Uniform strains that split it led to no clearly lower state, but no run started from a Jahn–Teller distortion that alternates from ion to ion. So r²SCAN could have missed a gap that needs such a distortion, or an order of the orbitals or charges.", "It is a half-metal, with its gap in the minority spin."]}}